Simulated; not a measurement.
{"reaction": "Nb(CH3)3Cl2 + Si2H6 → Nb(SiH3)(CH3)2Cl2 + SiH3CH3", "what": "Silylation in the gas: CH3 on Nb changes places with SiH3 on the Si of Si2H6.", "about": "One reaction of two uncharged molecules in the gas. The first is a precursor for atomic layer or chemical vapour deposition, a fragment of one or the product of its earlier exchanges, and the other a co-reactant, etchant, by-product or radical that it may meet. Such reactions run where doses overlap, and are only analogues of those on a surface. The reaction was listed by rule, so the same pair may react faster in another way, and its molecules may never have been made. Each is taken as a monomer, though some, such as BH3 and many of Al's, dimerise. Formulas show which atoms are joined, and no multiple bonds.", "method": {"program": "PySCF 2.15.1, in Gaussian basis sets with density fitting. Elements beyond Kr have scalar-relativistic core potentials, and lighter ones no relativity.", "search": "The learned potential OrbMol-v2 searched each molecule's shapes, conformers and spins. It sought the path from random guesses with the bonds half made, and by drawing the free molecules together, and followed each saddle down on both sides. Isomers of one complex are taken to interconvert freely.", "structures": "The lowest few forms of each molecule and the lowest path's saddles were relaxed in ωB97X-D3(BJ), in def2-TZVP with def2-SVP on C and H. So were that path's intermediates, and the reactants' complex and the deepest one where the potential binds them by over 34 kJ/mol, in one whole spin. That functional also gave the harmonic vibrations (by finite differences), the dipoles, the Mayer bond orders and the Hirshfeld charges, whose free atoms are spherical, spin-restricted Hartree–Fock ones.", "energies": "Single points on those structures in def2-TZVPD, with no counterpoise correction. ωB97M-V is the main method, and each molecule has the spin that is lowest in it. Open shells are unrestricted, and so is a singlet saddle, pair's complex or molecule with a partly filled d shell, where ωB97X-D3(BJ) finds that lower. Those states were tested for stability only in that functional, from which the others start. The d⁰ molecules of Cr, Ru and Os were tested too, unless a doubt says otherwise, but are taken as open shells only where all four functionals prefer that by 8 kJ/mol or more, since exact exchange favours it. Other singlet molecules are restricted and untested. r²SCAN has no exact exchange, and usually puts barriers too low. Spin–orbit coupling is left out, but for the levels of free O, OH and halogen atoms, which are from separate first-order PBE0 runs in our DFT code.", "CCSD(T)": "On restricted Hartree–Fock orbitals with a frozen core, in def2-TZVPP, plus MP2's change on going to def2-QZVPP. It isn't extrapolated to a complete basis. Transition metals' outer s and p shells, and the d shells of Ga to Br and In to I, are correlated in these valence bases with no counterpoise correction, which overbinds their saddles and complexes (by up to 26 kJ/mol, or 39%, in a few tests in MP2).", "thermal_terms": "Ideal gases at 1 bar, of rigid rotors with unscaled harmonic vibrations, each in one conformer. The entropy of modes under about 100 cm⁻¹ is damped by Grimme's formula. All the methods share these terms.", "rates": "Transition-state theory from the free reactants over each saddle, with Eckart's tunnelling. That is in series with their meeting, as hard spheres 5 Å across, and with the products' parting, by detailed balance with such a meeting (or for a single product, with its falling apart at kT/h). They're forward rates, in the limit of high pressure, with any complex in a steady state. An error of 10 kJ/mol changes one eightfold at 300 °C. The shared entropies' error can be tenfold too, and isn't in the spread."}, "known_errors": ["Against measurements on small molecules, ωB97M-V missed three of our five marks. Its reaction enthalpies are off by 7 kJ/mol on average (8%) in 27 cases with no transition metal, which passed, and by 20 (24%) in 14 with one, which missed. Its 16 rates of abstraction are off threefold on average, which passed. Its 12 other rates are off twentyfold, and their changes between like cases by 106%, which missed. The worst are its only two of transition metals: Ti(NMe2)4 with NH3 is ten million times too slow, for no known reason, and Fe(CO)4 with H2, which changes spin, 20,000 times too fast. Its 20 activation energies are off by 7 kJ/mol (42%), which missed. In that order CCSD(T), which lacks that Ti case, is off by 6%, 16%, elevenfold, eightfold and 21%. Four more cases have no calculated rate. Nearly all the rates are of silanes and germanes, and none is of Mo, W, Ru, Rh or Ir, nor of an exchange between centres, a silylation, an addition to an oxo or a transfer of O.", "In 47 random cases with a rate, most of them small, a separate search from other random starts gave one over ten times higher in 1 (2%), by 300,000 times, and over ten times lower in 2.", "DFT refines only the potential's lowest saddle for a stage, unless that fails. "], "molecules": {"Nb(CH3)3Cl2": {"spin": "singlet", "reacting_bonds": ["Nb–C 2.13 Å, order 1.13"], "charges_e": ["Nb +0.79"], "dipole_D": 0.05, "symmetry_number": 6}, "Si2H6": {"spin": "singlet", "reacting_bonds": ["Si–Si 2.33 Å, order 0.95"], "charges_e": ["Si +0.20"], "dipole_D": 0.0, "symmetry_number": 6}, "Nb(SiH3)(CH3)2Cl2": {"spin": "singlet", "reacting_bonds": ["Nb–Si 2.55 Å, order 0.98"], "charges_e": ["Nb +0.66"], "dipole_D": 0.69, "symmetry_number": 1}, "SiH3CH3": {"spin": "singlet", "reacting_bonds": ["Si–C 1.87 Å, order 1.10"], "charges_e": ["Si +0.31"], "dipole_D": 0.83, "symmetry_number": 3}}, "reaction_enthalpy_at_298_K_kJ_mol": {"ωB97M-V": -21.0, "PW6B95-D3(BJ)": -15.9, "PBE0-D3(BJ)": -13.0, "r²SCAN-D4": -3.5, "CCSD(T)": -17.5, "range": "17.5 kJ/mol, 123% of their mean size", "signs": "agree"}, "of_which_zero_point_kJ_mol": 8.1, "reaction_entropy_at_298_K_J_mol_K": -9.2, "ωB97M-V_reaction_free_energy_at_1_bar_kJ_mol": {"100 °C": -18.2, "200 °C": -18.1, "300 °C": -18.0, "400 °C": -18.0}, "paths": [{"whole_spin": "singlet", "tries": 128, "path": "The lowest that one search found. A lower one may exist.", "another_search": "Those tries were in two searches, of which the other gave a path that DFT didn't confirm whole.", "stages": [{"saddle_between": "the reactants' complex and the products' complex, by descents in DFT", "imaginary_mode_cm-1": "274i", "enthalpy_over_the_free_reactants_at_298_K_kJ_mol": {"ωB97M-V": 125.9, "PW6B95-D3(BJ)": 99.2, "PBE0-D3(BJ)": 108.7, "r²SCAN-D4": 126.5, "range": "27.3 kJ/mol, 24% of their mean size", "signs": "agree"}, "of_which_zero_point_kJ_mol": 24.9, "entropy_at_298_K_J_mol_K": -215.4, "parting": ["Nb–C 2.40 Å, order 0.66", "Si–Si 2.38 Å, order 0.74"], "forming": ["Nb–Si 2.85 Å, order 0.33", "Si–C 2.25 Å, order 0.49"], "other_bonds_between_the_two": ["Nb–Si 2.60 Å, order 0.53", "Nb–H 1.87 Å, order 0.38"], "charge_on_the_first_reactants_atoms_e": -0.11, "structure_Å": "Nb 0.00 0.00 0.00; C -0.18 -1.96 -0.99; H -1.17 -2.41 -1.13; H 0.51 -2.69 -0.55; H 0.21 -1.69 -1.99; C -1.54 1.76 0.52; H -0.62 2.37 0.58; H -2.15 2.26 -0.25; H -2.04 1.84 1.49; C 0.28 0.52 2.13; H 0.83 1.48 2.05; H -0.62 0.69 2.74; H 0.94 -0.20 2.64; Cl 0.48 1.48 -1.72; Cl 2.26 -0.58 0.18; Si -1.70 -1.67 1.57; H -2.31 -2.95 1.15; H -2.17 -1.25 2.91; H -0.23 -1.85 1.59; Si -2.59 -0.14 -0.03; H -3.32 -1.13 -0.90; H -3.73 0.60 0.57; H -1.48 -0.12 -1.14"}]}], "rates": {"°C": [100, 200, 300, 400], "log10_rate_constant_cm3_per_molecule_and_s": {"ωB97M-V": [-35.2, -31.2, -28.5, -26.7], "PW6B95-D3(BJ)": [-31.4, -28.2, -26.1, -24.6], "PBE0-D3(BJ)": [-32.8, -29.3, -27.0, -25.3], "r²SCAN-D4": [-35.2, -31.2, -28.6, -26.7], "range": [3.8, 3.0, 2.5, 2.1]}, "ωB97M-V_log10_chance_per_collision": [-25.7, -21.7, -19.1, -17.3], "ωB97M-V_limited_at_300_°C_by": "a saddle", "ωB97M-V_tunnelling_factor_at_the_highest_saddle": [1.0, 1.0, 1.0, 1.0]}, "run_times": ["search over shapes, conformers and spins, with the learned potential OrbMol-v2, 4 runs (8 to 15 atoms): 14 to 43 s each on 4 vCPUs (AMD EPYC, Intel Xeon).", "ωB97X-D3(BJ) relaxations and vibrations, and single points in four functionals, in PySCF, 2 runs (15 atoms): 662 to 1,028 s each on 8 vCPUs (AMD EPYC).", "ωB97X-D3(BJ) relaxations and vibrations, and single points in four functionals, in PySCF, 2 runs (8 atoms): 60 to 72 s each on 4 vCPUs (AMD EPYC).", "search for a reaction's path, with the learned potential OrbMol-v2, 2 runs (23 atoms): 402 to 776 s each on 16 vCPUs (AMD EPYC, Intel Xeon).", "ωB97X-D3(BJ) saddle search and vibrations, and single points in four functionals, in PySCF, 2 runs (23 atoms): 4,741 to 12,835 s each on 16 vCPUs (AMD EPYC, Intel Xeon).", "CCSD(T) in a triple-zeta basis, and MP2 in that and a quadruple-zeta one, in PySCF, 2 runs (15 atoms): 1,905 to 2,659 s each on 16 vCPUs (AMD EPYC, Intel Xeon).", "CCSD(T) in a triple-zeta basis, and MP2 in that and a quadruple-zeta one, in PySCF, 2 runs (8 atoms): 39 to 59 s each on 4 vCPUs (AMD EPYC)."]}